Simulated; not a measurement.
{"what": "One Ar atom of 25 eV hits bare monoclinic HfO₂(-111), along the normal, as an ion from a plasma would", "aimed_at": "a point 0.1 Å from the highest atom, which is O", "series": "Other records change one of the energy, the projectile, the angle, the aim and the surface.", "method": "Born–Oppenheimer dynamics on r²SCAN forces from plane-wave PAW DFT in VASP, at a cutoff of 400 eV, with the PAW files O_GW_new, Hf_sv_GW and Ar_GW, the Γ point, Gaussian smearing of 0.08 eV and no dipole correction. Our script moved the atoms by velocity Verlet, with a varying time step. The slab was relaxed in r²SCAN, to forces of 0.03 eV/Å, and starts at rest, with no thermal or zero-point motion. The Ar arrives as a neutral atom with 25 eV far from the surface, and stands for an ion that has been neutralised on its way in. The atoms at the slab's back are on weak springs, with friction and a mass of at least 16 daltons, so that they take up the shock as a deep solid would. Atoms over 4.6 Å to the side of the first contact have a weaker friction, which takes up what would have spread sideways, unless the projectile has touched them or they're off their sites. Spin-polarised states are tried as atoms come loose. They're also tried every 70 steps while a bond is broken. If a trial's state is lower, and the atom or group that gains the moment is loose, that gets the difference back as motion, having been pulled back by too high a state. Otherwise the difference is lost. Whatever comes clear of the slab is taken out of the cell, and its energy is corrected for the rest of its way by calculating it and the slab apart. The run ends 60 fs after the last atom had 1 eV or was on its way out, or at a limit of time or steps. It goes on for up to 510 fs after the hardest collision while a halogen, or a projectile heavier than He, is driven in and most of the energy is potential, since it may then rebound. If a bond has changed, an atom other than H is over 2 Å from its place, or the slab has gained or lost an atom, it's then relaxed with its back held, which is a sudden quench.", "surface": "The slab was cut from the bulk crystal, with 3 trilayers, of which the lowest is held. Its back is bare and relaxed. For this impact it was thickened by 3.2 Å of its crystal. The cell is Hf₄₈O₉₆, over 131 Å², and 12.0 Å thick. Here only 27 atoms count as its back, and the rest are free.", "known_errors": "This is one trajectory, and no yield or mean. The first collision changes smoothly with the aim and the energy, but what leaves and what damage stays can change wholly with a shift of a few tenths of an Å, as a real surface's vibrations would bring. The surface is undamaged, where one under a plasma is soon disordered. The electrons stay in their ground state, so an ion's neutralisation energy and any heating of the electrons are left out. Along the part of its path that lies no more than 1 Å outside the slab, Lindhard and Scharff's formula puts the projectile's loss to them at 0.2 eV (under 1% of its energy), which is only a rough guide for so slow an atom, and ignores the slab's gap, which should lessen it. The usual cells' sizes and frictions were tested with the learned potential NEP89 and a ZBL repulsion, on 780 impacts of Ar at 25 to 75 eV on 13 surfaces, against cells of about 800 to 1,500 atoms, which for the amorphous ones were wider but no deeper. The projectile's fate was the same in 97%, and the energy that it kept differed by a mean 0.4% of the impact's. Where either cell lost an atom off its top, both lost as many in about 70%. The counts of broken bonds differed by 28% of their mean. This sort of impact hasn't been checked against measurements.", "depths": "Depths count down from the host's top, which is the highest atom of its own elements in the slab at rest, outside any loose molecule, and are negative above that. Bonds are judged by distance.", "first_atoms_near_the_line_of_flight_in_r²SCAN": [{"atom": "O", "depth_Å": 0.0, "off_the_line_by_Å": 0.1, "bonded_to": "2 Hf", "its_shortest_bond_Å": 1.97, "Bader_charge_e": -1.19}, {"atom": "Hf", "depth_Å": 0.9, "off_the_line_by_Å": 1.82, "bonded_to": "6 O", "its_shortest_bond_Å": 1.97, "Bader_charge_e": 2.62}, {"atom": "Hf", "depth_Å": 1.43, "off_the_line_by_Å": 1.31, "bonded_to": "7 O", "its_shortest_bond_Å": 1.97, "Bader_charge_e": 2.62}, {"atom": "O", "depth_Å": 2.5, "off_the_line_by_Å": 0.69, "bonded_to": "3 Hf", "its_shortest_bond_Å": 2.0, "Bader_charge_e": -1.28}], "outcome_in_r²SCAN": "The Ar is reflected, and keeps 0.46 eV (1.9% of its energy). Nothing else leaves within 311 fs. Once relaxed, atoms of the slab that have moved by over 1 Å: 3 O (the deepest began 4.6 Å beneath the host's top), of which 1 took a like atom's place. The furthest move is 2.36 Å. Bonds between its remaining atoms that are broken: 2 Hf–O. New ones: 4 Hf–O (2.15 to 2.34 Å).", "the_trajectory_in_r²SCAN": {"fs": 311, "steps": 129, "the_projectile's_greatest_depth_Å": -0.59, "its_closest_approaches_Å": {"Hf": 2.55, "O": 1.58}, "what_came_clear": [{"what": "Ar", "through": "the top", "clear_after_fs": 251, "kinetic_energy_far_away_eV": 0.46, "degrees_from_the_normal": 26, "turned_by_degrees": 154, "cost_of_the_rest_of_its_way_when_taken_out_eV": 0.02}], "greatest_kinetic_energy_of_one_of_the_slab's_atoms_eV": {"O": {"in_the_trajectory": 7.93, "from_a_head-on_collision_of_two_free_atoms": 20.42}, "Hf": {"in_the_trajectory": 3.03, "from_a_head-on_collision_of_two_free_atoms": 14.94}}, "where_the_energy_is_at_the_end_eV": {"the_motion_of_all_that_left": 0.46, "the_motion_of_all_that_stayed": 6.69, "potential_energy": 11.45, "taken_up_by_friction": 6.73, "lost_by_the_total's_error": -0.33}, "some_steps": {"columns": ["fs", "the projectile's depth, Å", "its kinetic energy, eV", "its nearest atom, Å", "the slab's kinetic energy, eV", "the potential energy, eV"], "rows": [[1.2, -3.32, 25.0, "O 3.32", 0.0, -0.01], [7.1, -2.67, 24.84, "O 2.67", 0.0, 0.15], [13.1, -2.02, 23.08, "O 2.05", 0.07, 1.82], [19.7, -1.39, 13.7, "O 1.60", 2.65, 8.66], [21.3, -1.26, 10.62, "O 1.58", 4.37, 10.02], [35.2, -0.73, 0.82, "O 2.20", 9.72, 14.41], [77.5, -0.74, 0.35, "O 2.95", 9.43, 15.16], [117.6, -1.16, 0.43, "O 2.94", 8.91, 14.82], [158.2, -1.69, 0.49, "O 3.29", 9.23, 13.46], [197.2, -2.24, 0.49, "O 3.47", 8.06, 13.63], [236.2, -2.78, 0.49, "O 3.85", 10.67, 9.75], [278.2, null, null, null, 7.43, 11.57]]}}, "the_hardest_collision": {"about": "The step with the greatest force on the projectile, before anything had left. Its potential energy counts from the slab at rest and the projectile far away, and is a single point in each method on r²SCAN's structures.", "fs": 21.3, "depth_Å": -1.26, "nearest_atom": "O", "distance_Å": 1.58, "r²SCAN_force_eV_per_Å": 26.4, "the_projectile's_kinetic_energy_eV": 10.62, "potential_energy_eV": {"r²SCAN": 10.02, "r²SCAN+rVV10": 9.88, "PBEsol": 9.41, "RPBE": 10.36}, "the_methods'_spread": "0.95 eV, which is 4% of the impact's energy"}, "afterwards": {"about": "The slab was relaxed in r²SCAN to forces of 0.05 eV/Å, which can leave a few tenths of an eV of strain. The lasting energy is that of this slab, and of each atom or group that was taken out, relaxed and at rest, over the untouched slab's and the free projectile's. The other methods' are single points on r²SCAN's structures.", "lasting_energy_eV (negative is downhill)": {"r²SCAN": 1.97, "r²SCAN+rVV10": 1.79, "PBEsol": 1.74, "RPBE": 2.46}, "methods_on_its_sign": "they agree", "starting_places_with_no_like_atom_within_1_Å": "2 O", "the_furthest_moves_of_over_1_Å": ["O from -0.09 -0.04 0.00 to -0.59 -0.44 -2.27", "O from -0.68 0.08 -2.50 to -1.51 1.47 -3.52", "O from -1.83 1.46 -4.62 to -2.20 2.00 -5.75"]}, "starting_structure": {"about": "36 atoms at and beneath the first contact, relaxed in r²SCAN. All places are in Cartesian Å, with x and y from the aim, and z from the host's top. The line of flight crosses x = y = 0 at z = 0.00.", "cell": [[11.87, 0.0, 0.0], [-4.945, 11.033, 0.0], [0.0, 0.0, 26.0]], "r²SCAN_gap_on_these_k-points_eV": 4.42, "atoms": ["O -0.09 -0.04 0.00", "O 2.85 -0.95 -0.44", "O -2.75 2.73 -0.44", "O -2.82 -1.03 -0.56", "O 3.44 2.65 -0.56", "Hf -1.61 0.84 -0.90", "Hf 3.99 -2.84 -0.90", "O -0.33 2.51 -0.96", "O -0.99 -4.84 -0.96", "O -0.20 -2.52 -1.17", "O 0.46 4.84 -1.17", "Hf -2.22 -3.09 -1.18", "Hf 4.04 0.58 -1.18", "Hf -1.56 4.26 -1.18", "Hf 1.00 -0.85 -1.43", "Hf 1.59 3.05 -1.48", "Hf 0.93 -4.31 -1.48", "Hf -4.68 -0.63 -1.48", "O 2.01 1.04 -1.97", "O -4.26 -2.64 -1.97", "O 2.15 -2.73 -2.18", "O -3.45 0.94 -2.18", "O -0.68 0.08 -2.50", "O -2.17 -3.45 -3.14", "O 4.10 0.22 -3.14", "O -1.51 3.90 -3.14", "O 1.20 2.98 -3.54", "O 1.34 -0.81 -3.76", "Hf 2.35 1.11 -4.08", "O -2.65 -0.95 -4.22", "Hf 1.85 -2.78 -4.30", "Hf -0.70 -0.36 -4.49", "O -1.83 1.46 -4.62", "Hf -0.56 3.04 -4.77", "O -0.22 -2.37 -5.07", "O 0.59 1.21 -5.28"]}, "run_times": ["r²SCAN relaxation in VASP (144 atoms): 2,528 s on 32 vCPUs (Intel Xeon).", "single points of a free atom or molecule in VASP, in several spin states (r²SCAN) (1 atoms): 32 s on 16 vCPUs (AMD EPYC).", "a leg of a r²SCAN trajectory in VASP, 3 runs (145 atoms): 3,392 to 7,390 s each on 32 vCPUs (AMD EPYC, Intel Xeon).", "single points in VASP (r²SCAN, r²SCAN+rVV10, PBEsol, RPBE), 3 runs (144 to 145 atoms): 382 to 798 s each on 32 vCPUs (AMD EPYC, Intel Xeon).", "single points of a free atom or molecule in VASP, in several spin states (r²SCAN, r²SCAN+rVV10, PBEsol, RPBE) (1 atoms): 54 s on 16 vCPUs (AMD EPYC).", "r²SCAN relaxation in VASP, after an impact (144 atoms): 2,337 s on 32 vCPUs (AMD EPYC).", "r²SCAN single point in VASP, with Bader's charges by critic2 (144 atoms): 340 s on 32 vCPUs (Intel Xeon)."]}